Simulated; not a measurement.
{"reaction": "TiF4 + Al(C2H5)3 → Ti(C2H5)F3 + Al(C2H5)2F", "what": "Exchange of ligands in the gas: F on Ti changes places with C2H5 on the Al of Al(C2H5)3.", "about": "One reaction of two uncharged molecules in the gas. The first is a precursor for atomic layer or chemical vapour deposition, a fragment of one or the product of its earlier exchanges, and the other a co-reactant, etchant, by-product or radical that it may meet. Such reactions run where doses overlap, and are only analogues of those on a surface. The reaction was listed by rule, so the same pair may react faster in another way, and its molecules may never have been made. Each is taken as a monomer, though some, such as BH3 and many of Al's, dimerise. Formulas show which atoms are joined, and no multiple bonds.", "method": {"program": "PySCF 2.15.1, in Gaussian basis sets with density fitting. Elements beyond Kr have scalar-relativistic core potentials, and lighter ones no relativity.", "search": "The learned potential OrbMol-v2 searched each molecule's shapes, conformers and spins. It sought the path from random guesses with the bonds half made, and by drawing the free molecules together, and followed each saddle down on both sides. Isomers of one complex are taken to interconvert freely.", "structures": "The lowest few forms of each molecule and the lowest path's saddles were relaxed in ωB97X-D3(BJ), in def2-TZVP with def2-SVP on C and H. So were that path's intermediates, and the reactants' complex and the deepest one where the potential binds them by over 34 kJ/mol, in one whole spin. That functional also gave the harmonic vibrations (by finite differences), the dipoles, the Mayer bond orders and the Hirshfeld charges, whose free atoms are spherical, spin-restricted Hartree–Fock ones.", "energies": "Single points on those structures in def2-TZVPD, with no counterpoise correction. ωB97M-V is the main method, and each molecule has the spin that is lowest in it. Open shells are unrestricted, and so is a singlet saddle, pair's complex or molecule with a partly filled d shell, where ωB97X-D3(BJ) finds that lower. Those states were tested for stability only in that functional, from which the others start. The d⁰ molecules of Cr, Ru and Os were tested too, unless a doubt says otherwise, but are taken as open shells only where all four functionals prefer that by 8 kJ/mol or more, since exact exchange favours it. Other singlet molecules are restricted and untested. r²SCAN has no exact exchange, and usually puts barriers too low. Spin–orbit coupling is left out, but for the levels of free O, OH and halogen atoms, which are from separate first-order PBE0 runs in our DFT code.", "CCSD(T)": "On restricted Hartree–Fock orbitals with a frozen core, in def2-TZVPP, plus MP2's change on going to def2-QZVPP. It isn't extrapolated to a complete basis. Transition metals' outer s and p shells, and the d shells of Ga to Br and In to I, are correlated in these valence bases with no counterpoise correction, which overbinds their saddles and complexes (by up to 26 kJ/mol, or 39%, in a few tests in MP2).", "thermal_terms": "Ideal gases at 1 bar, of rigid rotors with unscaled harmonic vibrations, each in one conformer. The entropy of modes under about 100 cm⁻¹ is damped by Grimme's formula. All the methods share these terms.", "rates": "Transition-state theory from the free reactants over each saddle, with Eckart's tunnelling. That is in series with their meeting, as hard spheres 5 Å across, and with the products' parting, by detailed balance with such a meeting (or for a single product, with its falling apart at kT/h). They're forward rates, in the limit of high pressure, with any complex in a steady state. An error of 10 kJ/mol changes one eightfold at 300 °C. The shared entropies' error can be tenfold too, and isn't in the spread."}, "known_errors": ["Against measurements on small molecules, ωB97M-V missed three of our five marks. Its reaction enthalpies are off by 7 kJ/mol on average (8%) in 27 cases with no transition metal, which passed, and by 20 (24%) in 14 with one, which missed. Its 16 rates of abstraction are off threefold on average, which passed. Its 12 other rates are off twentyfold, and their changes between like cases by 106%, which missed. The worst are its only two of transition metals: Ti(NMe2)4 with NH3 is ten million times too slow, for no known reason, and Fe(CO)4 with H2, which changes spin, 20,000 times too fast. Its 20 activation energies are off by 7 kJ/mol (42%), which missed. In that order CCSD(T), which lacks that Ti case, is off by 6%, 16%, elevenfold, eightfold and 21%. Four more cases have no calculated rate. Nearly all the rates are of silanes and germanes, and none is of Mo, W, Ru, Rh or Ir, nor of an exchange between centres, a silylation, an addition to an oxo or a transfer of O.", "In 47 random cases with a rate, most of them small, a separate search from other random starts gave one over ten times higher in 1 (2%), by 300,000 times, and over ten times lower in 2.", "DFT refines only the potential's lowest saddle for a stage, unless that fails. "], "molecules": {"TiF4": {"spin": "singlet", "reacting_bonds": ["Ti–F 1.74 Å, order 0.98"], "dipole_D": 0.0, "symmetry_number": 12}, "Al(C2H5)3": {"spin": "singlet", "reacting_bonds": ["Al–C 1.96 Å, order 1.03"], "charges_e": ["Al +0.57"], "dipole_D": 0.0, "symmetry_number": 3}, "Ti(C2H5)F3": {"spin": "singlet", "reacting_bonds": ["Ti–C 2.03 Å, order 1.10"], "dipole_D": 2.0, "symmetry_number": 1}, "Al(C2H5)2F": {"spin": "singlet", "reacting_bonds": ["Al–F 1.67 Å, order 1.06"], "charges_e": ["Al +0.63"], "dipole_D": 1.93, "symmetry_number": 1}}, "reaction_enthalpy_at_298_K_kJ_mol": {"ωB97M-V": -25.2, "PW6B95-D3(BJ)": -27.2, "PBE0-D3(BJ)": -20.5, "r²SCAN-D4": -17.2, "CCSD(T)": -34.4, "range": "17.2 kJ/mol, 69% of their mean size", "signs": "agree"}, "of_which_zero_point_kJ_mol": -0.4, "reaction_entropy_at_298_K_J_mol_K": 33.4, "ωB97M-V_reaction_free_energy_at_1_bar_kJ_mol": {"100 °C": -37.6, "200 °C": -41.0, "300 °C": -44.5, "400 °C": -47.9}, "paths": [{"whole_spin": "singlet", "tries": 116, "path": "The lowest found. A lower one may exist.", "stages": [{"no_barrier": "On the potential the free reactants can fall together into an intermediate with both the old and the new bonds with no barrier. ωB97X-D3(BJ) single points at 21 places on that approach, from +5 to -88 kJ/mol over those molecules in their lowest spins, show none over 4 kJ/mol, though one between two of them wouldn't show, and that functional and basis tend to bind more than ωB97M-V does."}, {"imaginary_mode_cm-1": "53i", "enthalpy_over_the_free_reactants_at_298_K_kJ_mol": {"ωB97M-V": -57.3, "PW6B95-D3(BJ)": -61.3, "PBE0-D3(BJ)": -47.6, "r²SCAN-D4": -51.0, "range": "13.7 kJ/mol, 25% of their mean size", "signs": "agree"}, "of_which_zero_point_kJ_mol": 6.2, "entropy_at_298_K_J_mol_K": -174.1, "parting": ["Ti–F 2.19 Å, order 0.26", "Al–C 2.99 Å, order 0.03"], "forming": ["Ti–C 2.09 Å, order 1.04", "Al–F 1.72 Å, order 0.78"], "charge_on_the_first_reactants_atoms_e": -0.29, "structure_Å": "Ti 0.00 0.00 0.00; F -0.78 -0.24 -1.56; F 0.78 0.36 2.02; F -0.44 -1.54 0.78; F 1.62 0.52 -0.48; Al -0.40 0.61 3.24; C -1.17 -1.03 3.93; H -1.92 -1.42 3.22; H -1.71 -0.81 4.87; C -0.09 -2.11 4.17; H 0.68 -1.77 4.88; H -0.52 -3.04 4.57; H 0.42 -2.36 3.23; C -0.47 2.41 3.98; H 0.13 3.10 3.37; H 0.05 2.35 4.96; C -1.89 2.95 4.19; H -2.52 2.26 4.77; H -2.40 3.12 3.23; H -1.89 3.91 4.73; C -1.28 1.55 0.55; H -1.42 2.06 -0.42; H -0.79 2.29 1.21; C -2.63 1.07 1.09; H -3.06 0.29 0.44; H -3.36 1.89 1.16; H -2.57 0.62 2.10"}], "lowest_complexes_found": [{"what": "the products' complex", "enthalpy_over_the_free_reactants_at_298_K_kJ_mol": {"ωB97M-V": -148.5, "PW6B95-D3(BJ)": -152.5, "PBE0-D3(BJ)": -135.7, "r²SCAN-D4": -141.8, "range": "16.8 kJ/mol, 12% of their mean size", "signs": "agree"}, "entropy_at_298_K_J_mol_K": -170.9, "parting": ["Ti–F 2.03 Å, order 0.39", "Al–C 4.09 Å, order 0.00"], "forming": ["Ti–C 2.02 Å, order 1.17", "Al–F 1.81 Å, order 0.58"], "other_bonds_between_the_two": ["F–Al 1.83 Å, order 0.56"], "charge_on_the_first_reactants_atoms_e": -0.2}, {"what": "an intermediate with both the old and the new bonds", "enthalpy_over_the_free_reactants_at_298_K_kJ_mol": {"ωB97M-V": -70.0, "PW6B95-D3(BJ)": -76.3, "PBE0-D3(BJ)": -67.5, "r²SCAN-D4": -74.5, "range": "8.8 kJ/mol, 12% of their mean size", "signs": "agree"}, "entropy_at_298_K_J_mol_K": -176.8, "parting": ["Ti–F 2.04 Å, order 0.37", "Al–C 2.23 Å, order 0.36"], "forming": ["Ti–C 2.21 Å, order 0.76", "Al–F 1.76 Å, order 0.65"], "charge_on_the_first_reactants_atoms_e": -0.18}, {"what": "the reactants' complex", "enthalpy_over_the_free_reactants_at_298_K_kJ_mol": {"ωB97M-V": -26.7, "PW6B95-D3(BJ)": -28.4, "PBE0-D3(BJ)": -23.7, "r²SCAN-D4": -27.6, "range": "4.7 kJ/mol, 18% of their mean size", "signs": "agree"}, "entropy_at_298_K_J_mol_K": -140.4, "parting": ["Ti–F 1.80 Å, order 0.74", "Al–C 1.98 Å, order 1.00"], "forming": ["Ti–C 3.51 Å, order 0.02", "Al–F 2.13 Å, order 0.17"], "charge_on_the_first_reactants_atoms_e": 0.15}]}], "rates": {"°C": [100, 200, 300, 400], "log10_rate_constant_cm3_per_molecule_and_s": {"ωB97M-V": [-9.5, -9.6, -10.2, -10.7], "PW6B95-D3(BJ)": [-9.5, -9.6, -9.9, -10.5], "PBE0-D3(BJ)": [-9.6, -10.2, -11.0, -11.5], "r²SCAN-D4": [-9.6, -10.0, -10.7, -11.2], "range": [0.1, 0.6, 1.1, 1.0]}, "ωB97M-V_log10_chance_per_collision": [0.0, -0.1, -0.7, -1.3], "ωB97M-V_limited_at_300_°C_by": "a saddle", "ωB97M-V_tunnelling_factor_at_the_highest_saddle": [1.0, 1.0, 1.0, 1.0]}, "doubts": ["Some of these results are doubtful; see the notes after them."], "notes_on_the_results": {"doubts": ["Its highest saddle lies below the free reactants in electronic energy, where transition-state theory overstates the rate."]}, "run_times": ["search over shapes, conformers and spins, with the learned potential OrbMol-v2, 4 runs (5 to 22 atoms): 16 to 98 s each on 4 vCPUs (AMD EPYC, Intel Xeon).", "ωB97X-D3(BJ) relaxations and vibrations, and single points in four functionals, in PySCF, 4 runs (5 to 22 atoms): 105 to 856 s each on 8 vCPUs (AMD EPYC, Intel Xeon).", "search for a reaction's path, with the learned potential OrbMol-v2 (27 atoms): 1,454 s on 16 vCPUs (AMD EPYC).", "ωB97X-D3(BJ) single points along a path, in PySCF (27 atoms): 823 s on 16 vCPUs (AMD EPYC).", "ωB97X-D3(BJ) saddle search and vibrations, and single points in four functionals, in PySCF (27 atoms): 2,228 s on 16 vCPUs (AMD EPYC).", "ωB97X-D3(BJ) relaxation of a complex, its vibrations, and single points in four functionals, in PySCF, 3 runs (27 atoms): 2,547 to 3,940 s each on 16 vCPUs (AMD EPYC, Intel Xeon).", "CCSD(T) in a triple-zeta basis, and MP2 in that and a quadruple-zeta one, in PySCF (5 atoms): 162 s on 8 vCPUs (AMD EPYC).", "CCSD(T) in a triple-zeta basis, and MP2 in that and a quadruple-zeta one, in PySCF (22 atoms): 1,993 s on 32 vCPUs (AMD EPYC).", "CCSD(T) in a triple-zeta basis, and MP2 in that and a quadruple-zeta one, in PySCF, 2 runs (11 to 16 atoms): 998 to 1,006 s each on 16 vCPUs (AMD EPYC)."]}